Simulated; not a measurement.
{"formula": "Gd2SiO4(CO3)", "space_group": "P-1", "property": "magnetic ordering temperature, exchange couplings and magnons", "method": {"name": "r²SCAN fit to collinear orders' energies, with a classical Monte Carlo", "program": "The DFT code and UppASD 6.0.2", "known_error": "Our tests had too few crystals with such spins to give its error."}, "notes": ["The couplings are from the energies of collinear orders, with the relaxed crystal held. 14 runs were made, in cells of up to 44 atoms. The k-meshes have 18 to 48 points.", "The magnons are from linear spin-wave theory without anisotropy.", "The Curie–Weiss temperature is much rougher than an ordering temperature, and can have the wrong sign where couplings compete.", "A coupling's neighbours are the number of such pairs that an atom of its first site has, on average.", "With the same couplings, quantum spins S would have mean-field and Curie–Weiss temperatures (S + 1)/S times as large as these classical ones.", "The model leaves out the spins' dipolar energy, which matters where they order at a few kelvin.", "An element's sites are numbered as they come in the structure.", "The remaining notes are on the crystal's structure and ground state.", "The gap in r²SCAN is typically 20 to 30% too narrow, by our tests.", "r²SCAN can choose the wrong magnetic order, or give one to a crystal that really has none."], "structure": {"cell": {"a": 6.538, "b": 6.629, "c": 6.749, "alpha": 95.47, "beta": 116.58, "gamma": 92.09}, "sites": [["Gd", "2i", 0.2382, 0.3371, 0.3061], ["Gd", "2i", 0.249, 0.0878, 0.7965], ["Si", "2i", 0.2391, 0.8444, 0.2619], ["C", "2i", 0.3076, 0.591, 0.7669], ["O", "2i", 0.0129, 0.254, 0.9291], ["O", "2i", 0.1607, 0.7182, 0.7512], ["O", "2i", 0.1675, 0.0168, 0.4096], ["O", "2i", 0.236, 0.4082, 0.6646], ["O", "2i", 0.3792, 0.6736, 0.4118], ["O", "2i", 0.3814, 0.9685, 0.1592], ["O", "2i", 0.4772, 0.3555, 0.1211]], "relaxed_in": "r²SCAN", "starting_structure": "a guess, made by putting other elements into another crystal's structure, and relaxing or resizing it with learned potentials"}, "values": {"neel_temperature_K": 2.6, "mean_field_temperature_K": 5.1, "curie_weiss_temperature_K": -5.1, "model_keeps_the_order": true, "magnon_bandwidth_meV": 0.42, "fastest_magnon_speed_km_per_s": 0.15, "slowest_magnon_speed_km_per_s": 0.04, "mean_spins_with_what_they_induce_μB": {"Gd1": 7.0, "Gd2": 7.0}, "chief_couplings": [{"pair": "Gd2–Gd2", "distance_Å": 3.54, "neighbours": 1, "spins": "opposed", "J_meV": -0.62}, {"pair": "Gd2–Gd2", "distance_Å": 3.89, "neighbours": 1, "spins": "opposed", "J_meV": -0.24}, {"pair": "Gd1–Gd1", "distance_Å": 3.69, "neighbours": 1, "spins": "opposed", "J_meV": -0.52}, {"pair": "Gd1–Gd2", "distance_Å": 3.7, "neighbours": 1, "spins": "opposed", "J_meV": -0.27}, {"pair": "Gd1–Gd2", "distance_Å": 3.81, "neighbours": 1, "spins": "opposed", "J_meV": -0.35}, {"pair": "Gd1–Gd2", "distance_Å": 3.94, "neighbours": 1, "spins": "parallel", "J_meV": -0.07}, {"pair": "Gd1–Gd2", "distance_Å": 4.7, "neighbours": 1, "spins": "parallel", "J_meV": 0.05}]}, "ground_state": {"method": "r²SCAN", "program": "dft", "energy_above_hull_meV_per_atom": 0, "magnetic_order": "antiferromagnetic"}, "notes_on_the_results": {"notes": ["They are fitted to E = −Σ J e·e over pairs of unit vectors, so a positive J favours parallel spins. There are 7 couplings, out to 4.7 Å, which take in those of longer bonds. The fit has no separate term for one bond within that reach, at 4.70 Å, so its coupling is either missing or taken in by others. The fit misses the energies by 0.01 meV per spin, where those energies span 1.3 meV per spin.", "All of one atom's couplings add up to: Gd1 +1.13, Gd2 +1.47 meV. In such a sum each counts as positive where it favours this order. In the model, parallel spins lie 1.3 meV per spin above this order, with the structure held.", "In the model this order is stable against every small turn, so no spiral, canting or other order lies lower."]}, "run_times": {"this_property": ["r²SCAN single point, 14 runs (spin-polarised): from 12 s to 29 s (both of those: 44 atoms, 18 k-points) on 16 vCPUs (Intel Xeon), summing to 4.7 min.", "UppASD, classical Heisenberg Monte Carlo temperature scan with the model's ground state and spin waves (4 spins and 11 couplings per cell, supercells of some thousands of spins): 22 s on 16 vCPUs (AMD EPYC).", "Together these used 81 vCPU-minutes."]}}